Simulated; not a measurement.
{"formula": "Ba10TiRu4O20", "space_group": "Fmm2", "property": "Bader charges", "method": {"name": "r²SCAN, with Bader's analysis of the density", "program": "our DFT code", "known_error": "In our tests on over 100 crystals, our DFT code's and VASP's mean charges of an element differed by 0.01 e in the median, and by about 0.3 e at most, in perchlorates, where our DFT code's match a calculation with all the electrons."}, "notes": ["Sites are numbered by element in the order of the structure's list, and are given only where an element's atoms differ by 0.05 e or more.", "A Bader charge is not an oxidation state: in a salt it's usually smaller, and in an alloy it also counts how the atoms share the space.", "Our own script averages the atoms' charges, and gives any maximum of the density on a bond between two like atoms of a non-metal or metalloid to those atoms.", "Electrons between the atoms, as in an electride, count as an atom's unless the density has a maximum there.", "The remaining notes are on the crystal's structure and ground state.", "Without a U, r²SCAN can turn an insulating oxide or halide with moments into a metal.", "r²SCAN can give a metal moments that are too large, or that the real one lacks, and can choose the wrong order."], "caution": "The crystal's structure or ground state is in some doubt; see the notes after the results.", "values": {"mean_charges_e": {"Ba": 1.55, "Ti": 2.3, "Ru": 1.78, "O": -1.25}, "charges_of_unlike_sites_e": {"O1": -1.37, "O2": -1.29, "O3": -1.29, "O4": -1.29, "O5": -1.29, "O6": -1.31, "O7": -1.15, "O8": -1.15}, "mean_basin_volumes_Å3": {"Ba": 22.7, "Ti": 6.9, "Ru": 10.6, "O": 13.0}}, "structure": {"cell": {"a": 5.665, "b": 66.836, "c": 5.667}, "sites": [["Ba", "8c", 0, 0.0289, 0.0019], ["Ba", "8c", 0, 0.0709, 0.4999], ["Ba", "8c", 0, 0.129, 0.5], ["Ba", "8c", 0, 0.171, 1], ["Ba", "8c", 0, 0.229, 1], ["Ti", "4a", 0, 0, 0.5107], ["Ru", "8c", 0, 0.1, 1], ["Ru", "8c", 0, 0.2, 0.5], ["O", "8c", 0, 0.0296, 0.4933], ["O", "8c", 0, 0.0694, 1], ["O", "8c", 0, 0.1306, 1], ["O", "8c", 0, 0.1694, 0.5], ["O", "8c", 0, 0.2306, 0.5], ["O", "8d", 0.247, 0, 0.7425], ["O", "16e", 0.25, 0.0999, 0.25], ["O", "16e", 0.25, 0.2, 0.25]], "relaxed_in": "r²SCAN", "starting_structure": "a guess, made by putting other elements into another crystal's structure, and relaxing or resizing it with learned potentials"}, "ground_state": {"method": "r²SCAN", "program": "our DFT code", "energy_above_hull_meV_per_atom": 3, "magnetic_order": "ferromagnetic", "kind_of_order_is_decided_in_this_method": false}, "notes_on_the_results": {"notes": ["The remaining notes are on the crystal's structure and ground state.", "The magnetic order is undecided, since the lowest states are too close to rank with confidence.", "The ground state leaves out spin–orbit coupling, which is strong on Ru, and can change or remove the moments, and with them the order and any gap."]}, "run_times": {"this_property": ["Our DFT code, r²SCAN single point with Bader charges (35 atoms, 392 k-points, spin-polarised): 8.2 min on 16 vCPUs (AMD EPYC)."]}}